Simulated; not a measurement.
{"property": "how strain changes a point defect's energies", "host": "α-Al2O3", "formula": "Al2O3", "defect": "Mg on a site of Al paired with an interstitial H", "symbol": "Mg_Al–H_i", "method": "Plane-wave PAW DFT, in a supercell of 190 sites with one k-point away from Γ, Gaussian smearing of 0.01 eV and no symmetry, at 0 K and without vibrations, dispersion or spin–orbit coupling. Each charge starts from its own lowest site, structure and spin, which a search of many sites, rebonded shapes and random moves had found in r²SCAN and HSE06, without strain and with an older build. HSE06 relaxed the atoms to 0.005 eV/Å without strain, and to 0.01 at each strain of the series. DD-r²SCAN and r²SCAN each moved the atoms again, without strain. Each method has its own lattice and elastic constants, and its cutoff's middle is 510 eV in HSE06, 570 eV in DD-r²SCAN and 570 eV in r²SCAN. DD-r²SCAN is a dielectric-dependent global hybrid on r²SCAN, whose 32.2% of exact exchange is the inverse of r²SCAN's optical permittivity. G₀W₀ gives only the slope of the host's gap, on r²SCAN's orbitals and lattice and among 4×4×4 k-points. Each relaxed cell was searched for lower electronic states, with an open shell's net spin held. A strained one starts from the unstrained structure and magnetic order, so another form may come lower under strain. Dipoles come from the stress less the perfect supercell's, averaged over the defect's own symmetry. Charged formation energies have Kumagai and Oba's correction, with r²SCAN's static permittivity and its slope in the strain. Their dipoles take the band edge's own slope, in place of the program's estimated offset.", "known_error": "Against measurements, and as a share of their mean size, HSE06 missed the volumes of 12 dopants in Si, Ge, GaAs and diamond by 20% on average, the pressure shifts of 16 levels in Si, Ge, GaAs and InP by 19%, and the traceless dipoles of 6 defects in Si and diamond by 26%, with every clear sign right. Most of those levels' shifts are largely the band's own. No other host was checked, and so no oxide or nitride.", "definitions": "Strain and stress are positive in tension. The conventional cell's a lies along x and its b in the plane of x and y, and tensors are listed as xx, yy, zz, yz, xz and xy. The elastic dipole is minus the formation energy's slope in the strain, with the atoms' chemical potentials fixed. The relaxation volume is that energy's slope in the pressure, where 1 Å³ is 6.24 meV/GPa. It's the crystal's change of volume at a fixed number of sites. An atom's listed neighbours are only its nearest, and may leave out bonds that are over about a tenth longer. A charged defect's values depend on where its electrons go, and have the Fermi level tied to the valence band's top unless they name the conduction band. Where a strain splits either edge, dipoles and slopes take its mean, while the series takes the highest valence state and the lowest conduction one. Under biaxial strain the crystal is a film on the named plane with a free face, and under uniaxial stress a bar along the named direction with free sides, both by linear elasticity. Slopes are for the printed orientation under each equivalent plane or direction. The series takes at each sign the one that lowers the energy most, as if the defect could turn. Each charge is oriented and turned by itself, so the difference of two charges' printed slopes needn't be a level's. The values hold only for the printed form and its copies under the host's symmetry. Any form on an unlike site or along an unlike bond wasn't strained, though it can lie close in energy and have slopes of the other sign.", "notes": ["At the charge -2: In the search this pair lay above its separated parts at every Fermi level, so it isn't bound, and would last only while they can't move.", "All the methods share a supercell and k-point that needn't have the host's symmetry. Where an unpaired electron has nearly equal orbitals to choose from, that can pick one or turn the dipole."], "host_crystal": {"space_group": "R-3c", "a_b_c_Å": {"HSE06": [4.753, 4.753, 12.98], "DD-r²SCAN": [4.719, 4.719, 12.89], "r²SCAN": [4.759, 4.759, 12.996]}, "volume_per_atom_Å3": {"HSE06": 8.46, "DD-r²SCAN": 8.29, "r²SCAN": 8.5}, "bulk_modulus_GPa": {"HSE06": 258, "DD-r²SCAN": 277, "r²SCAN": 255}, "elastic_constants_in_HSE06_GPa": {"C11": 500, "C12": 166, "C13": 121, "C14": 21, "C24": -21, "C33": 503, "C44": 150, "C56": 21, "C66": 167}, "band_gap_eV": {"HSE06": 8.17, "DD-r²SCAN": 10.51, "r²SCAN": 7.15}, "gap_under_pressure_meV_per_GPa": {"HSE06": 51.3, "DD-r²SCAN": 50.2, "r²SCAN": 49.6, "G₀W₀": 56.8}, "dipole_to_add_per_unit_charge_for_the_conduction_band_in_HSE06_eV": [17.6, 17.6, 5.3, 0.0, 0.0, 0.0]}, "states": [{"charge": 2, "net_spin_μB": 2, "structure_in_HSE06": {"point_group_within_0.04_Å": "1", "in_words": "One Mg lies between the sites, with 3 O at 1.89 to 1.91 Å, 3 O at 2.15 to 2.18 Å and 1 Al at 2.54 Å. One H lies between the sites, with 1 O at 0.99 Å. A site of Al, which in the perfect crystal has 6 neighbours at a mean 1.91 Å, is empty, with 4 O at 1.92 to 1.99 Å and 2 O at 2.15 to 2.20 Å from its middle. The largest moments, in μB, are 0.74 on O and 0.71 on O.", "nearest_atoms_Å": ["Mg -0.03 -0.45 -1.15", "H 0.07 0.87 0.85", "O 0.66 0.88 1.64", "O -0.97 1.07 -0.47", "O -0.85 -2.03 -0.52", "O 1.76 -0.33 -0.54", "O 0.82 -1.74 -2.63", "O -1.60 -0.51 -2.62", "O 0.69 -1.79 1.79", "O 0.67 0.98 -2.63", "O -1.63 -0.38 1.81", "Al -0.03 -0.42 -3.69"]}, "Bader_charges_and_volumes_in_HSE06": "Mg +1.73 e and 4.2 Å³; H +0.63 e and 1.2 Å³; the perfect host's Al +2.59 e and 3.1 Å³; the perfect host's O -1.72 e and 12.0 Å³", "elastic_dipole_eV": {"HSE06": [11.1, 11.2, 25.5, 2.1, 0.2, 1.0], "DD-r²SCAN": [11.7, 11.4, 27.2, 1.7, 0.5, 1.0], "r²SCAN": [10.6, 10.7, 24.3, 2.1, -0.3, 1.2]}, "relaxation_volume_Å3": {"HSE06": 10.1, "DD-r²SCAN": 9.9, "r²SCAN": 9.7}, "relaxation_volume_with_the_Fermi_level_at_the_conduction_band_Å3": {"HSE06": 26.6, "DD-r²SCAN": 26.0, "r²SCAN": 25.6}, "slopes_of_the_formation_energy": {"meV_per_%_of_biaxial_strain": {"(0 0 1)": {"HSE06": -100, "DD-r²SCAN": -100, "r²SCAN": -98}}, "meV_per_%_of_strain_under_uniaxial_stress": {"[1 0 0]": {"HSE06": -30, "DD-r²SCAN": -34, "r²SCAN": -30}, "[0 1 0]": {"HSE06": -26, "DD-r²SCAN": -25, "r²SCAN": -23}, "[1 1 0]": {"HSE06": -49, "DD-r²SCAN": -46, "r²SCAN": -51}}}}, {"charge": 0, "net_spin_μB": 0, "structure_in_HSE06": {"point_group_within_0.1_Å": "1", "in_words": "One Mg has 6 O at 1.87 to 2.22 Å, 1 H at 1.98 Å and 1 Al at 2.69 Å, and lies 0.19 Å from a site of Al, which in the perfect crystal has 6 neighbours at a mean 1.91 Å. One H lies between the sites, with 1 O at 0.99 Å.", "nearest_atoms_Å": ["H 0.85 -0.39 0.32", "Mg -0.85 0.39 -0.32", "O 0.87 0.24 1.08", "O 0.09 -1.21 -0.99", "O -2.56 0.46 -1.07", "O 0.28 1.79 -1.06", "O -1.48 1.60 1.19", "O -1.46 -0.96 1.20", "Al -3.12 1.70 0.30"]}, "Bader_charges_and_volumes_in_HSE06": "Mg +1.74 e and 4.2 Å³; H +0.61 e and 1.2 Å³", "elastic_dipole_eV": {"HSE06": [12.7, 8.2, 9.6, -2.8, 0.1, -0.3], "DD-r²SCAN": [13.0, 8.5, 10.0, -2.9, 0.1, -0.3], "r²SCAN": [12.4, 8.1, 9.4, -2.8, 0.1, -0.3]}, "relaxation_volume_Å3": {"HSE06": 6.3, "DD-r²SCAN": 6.1, "r²SCAN": 6.3}, "slopes_of_the_formation_energy": {"meV_per_%_of_biaxial_strain": {"(0 0 1)": {"HSE06": -163, "DD-r²SCAN": -167, "r²SCAN": -161}}, "meV_per_%_of_strain_under_uniaxial_stress": {"[1 0 0]": {"HSE06": -91, "DD-r²SCAN": -93, "r²SCAN": -90}, "[0 1 0]": {"HSE06": -44, "DD-r²SCAN": -46, "r²SCAN": -44}, "[1 1 0]": {"HSE06": -36, "DD-r²SCAN": -38, "r²SCAN": -36}}}}, {"charge": -2, "net_spin_μB": 0, "structure_in_HSE06": {"point_group_within_0.1_Å": "1", "in_words": "One H lies between the sites, with 2 Al at 1.64 Å. One Mg has 6 O at 1.95 to 2.10 Å and 4 Al at 2.66 to 2.80 Å, and lies on a site of Al, which in the perfect crystal has 6 neighbours at a mean 1.91 Å.", "nearest_atoms_Å": ["Mg -1.17 -0.68 0.15", "H 1.17 0.68 -0.15", "Al 1.21 0.68 1.50", "Al 1.20 0.68 -1.78", "O 0.54 -0.95 1.04", "O -1.93 0.92 0.98", "O -2.15 -2.15 0.98", "O -0.39 -1.98 -1.27", "O -2.69 -0.72 -1.29", "O -0.58 0.66 -1.36", "Al -1.17 -0.68 -2.51", "Al -1.19 2.07 -0.37", "Al -3.51 -2.06 -0.38", "Al 1.20 -2.08 -0.35"]}, "Bader_charges_and_volumes_in_HSE06": "H -0.79 e and 5.3 Å³; Mg +1.74 e and 4.2 Å³", "elastic_dipole_eV": {"HSE06": [27.4, 29.0, -2.9, -1.0, 0.8, -1.7], "DD-r²SCAN": [28.5, 30.2, -3.0, -1.1, 0.9, -1.8], "r²SCAN": [27.1, 28.8, -3.4, -1.0, 0.9, -1.7]}, "relaxation_volume_Å3": {"HSE06": 10.6, "DD-r²SCAN": 10.3, "r²SCAN": 10.5}, "relaxation_volume_with_the_Fermi_level_at_the_conduction_band_Å3": {"HSE06": -5.8, "DD-r²SCAN": -5.8, "r²SCAN": -5.4}, "slopes_of_the_formation_energy": {"meV_per_%_of_biaxial_strain": {"(0 0 1)": {"HSE06": -577, "DD-r²SCAN": -601, "r²SCAN": -575}}, "meV_per_%_of_strain_under_uniaxial_stress": {"[1 0 0]": {"HSE06": -194, "DD-r²SCAN": -203, "r²SCAN": -194}, "[0 1 0]": {"HSE06": -227, "DD-r²SCAN": -238, "r²SCAN": -227}, "[1 1 0]": {"HSE06": -187, "DD-r²SCAN": -196, "r²SCAN": -187}}}}], "levels": [{"transition": "(+2/0)", "notes": ["In r²SCAN it lies outside the gap."], "above_the_valence_band_eV": {"HSE06": 0.42, "DD-r²SCAN": 1.44, "r²SCAN": -0.22}, "growth_of_its_distance_from_the_valence_band_meV_per_GPa": {"HSE06": -12, "DD-r²SCAN": -12, "r²SCAN": -11}, "growth_of_its_distance_from_the_conduction_band_meV_per_GPa": {"HSE06": 63, "DD-r²SCAN": 62, "r²SCAN": 60}}, {"transition": "(0/-2)", "above_the_valence_band_eV": {"HSE06": 6.03, "DD-r²SCAN": 7.19, "r²SCAN": 5.16}, "growth_of_its_distance_from_the_valence_band_meV_per_GPa": {"HSE06": 13, "DD-r²SCAN": 13, "r²SCAN": 13}, "growth_of_its_distance_from_the_conduction_band_meV_per_GPa": {"HSE06": 38, "DD-r²SCAN": 37, "r²SCAN": 36}}], "agreement_of_the_methods": "Each of the defect's volumes and slopes has 3 methods. Of the 21 that aren't close to zero, they agree on every sign, and their range is a median 4% of the largest size. They agree on the order of the charges' volumes.", "series_in_HSE06": {"hydrostatic_pressure": {"volume_change_%": [-1.5, 0.0, 1.5], "pressure_GPa": [3.99, 0.0, -3.74], "band_gap_eV": [8.369, 8.17, 7.973], "charge_+2": {"change_in_formation_energy_meV": [241, 0, -243], "the_same_at_the_conduction_band_meV": [639, 0, -637], "mean_distance_from_Mg_to_its_3_nearest_O_Å": [1.889, 1.898, 1.908], "mean_distance_from_H_to_its_1_nearest_O_Å": [0.99, 0.988, 0.987]}, "charge_0": {"change_in_formation_energy_meV": [152, 0, -152], "mean_distance_from_Mg_to_its_4_nearest_O_Å": [1.942, 1.953, 1.965], "mean_distance_from_H_to_its_1_nearest_O_Å": [0.992, 0.991, 0.989]}, "charge_-2": {"change_in_formation_energy_meV": [257, 0, -257], "mean_distance_from_H_to_its_2_nearest_Al_Å": [1.639, 1.641, 1.642], "mean_distance_from_Mg_to_its_6_nearest_O_Å": [2.009, 2.021, 2.033]}, "(+2/0)_above_the_valence_band_eV": [0.374, 0.418, 0.464], "(0/-2)_above_the_valence_band_eV": [6.081, 6.028, 5.976]}, "biaxial_strain_on_(0 0 1)": {"strain_%": [-2.0, -1.0, 0.0, 1.0, 2.0], "stress_GPa": [-13.01, -6.29, 0.0, 5.88, 11.37], "volume_change_per_unit_strain": 1.52, "band_gap_eV": [8.594, 8.408, 8.17, 7.843, 7.519], "rise_of_the_valence_top_beyond_its_mean_slope_meV": [222, 88, 0, -2, -6], "charge_+2": {"change_in_formation_energy_meV": [618, 268, 0, -105, -223], "the_same_at_the_conduction_band_meV": [1466, 744, 0, -759, -1525], "mean_distance_from_Mg_to_its_3_nearest_O_Å": [1.873, 1.886, 1.898, 1.911, 1.925], "mean_distance_from_H_to_its_1_nearest_O_Å": [0.989, 0.989, 0.988, 0.988, 0.988]}, "charge_0": {"change_in_formation_energy_meV": [319, 161, 0, -164, -331], "mean_distance_from_Mg_to_its_4_nearest_O_Å": [1.928, 1.94, 1.953, 1.966, 1.979], "mean_distance_from_H_to_its_1_nearest_O_Å": [0.991, 0.991, 0.991, 0.99, 0.99]}, "charge_-2": {"change_in_formation_energy_meV": [706, 400, 0, -570, -1134], "mean_distance_from_H_to_its_2_nearest_Al_Å": [1.664, 1.651, 1.641, 1.632, 1.625], "mean_distance_from_Mg_to_its_6_nearest_O_Å": [1.995, 2.007, 2.021, 2.035, 2.049]}, "(+2/0)_above_the_valence_band_eV": [0.269, 0.365, 0.418, 0.389, 0.364], "(0/-2)_above_the_valence_band_eV": [6.222, 6.148, 6.028, 5.825, 5.627]}, "uniaxial_stress_along_[1 0 0]_unless_another_is_named": {"strain_%": [-1.0, 0.0, 1.0], "stress_GPa": [-4.3, 0.0, 4.23], "volume_change_per_unit_strain": 0.53, "band_gap_eV": [8.242, 8.17, 8.053], "rise_of_the_valence_top_beyond_its_mean_slope_meV": [40, 0, 0], "charge_+2": {"direction": ["[0 1 0]", null, "[1 1 0]"], "change_in_formation_energy_meV": [104, 0, -50], "the_same_at_the_conduction_band_meV": [248, 0, -284], "mean_distance_from_Mg_to_its_3_nearest_O_Å": [1.894, 1.898, 1.903], "mean_distance_from_H_to_its_1_nearest_O_Å": [0.989, 0.988, 0.989]}, "charge_0": {"direction": ["[1 1 0]", null, "[1 0 0]"], "change_in_formation_energy_meV": [36, 0, -92], "mean_distance_from_Mg_to_its_4_nearest_O_Å": [1.949, 1.953, 1.956], "mean_distance_from_H_to_its_1_nearest_O_Å": [0.992, 0.991, 0.991]}, "charge_-2": {"direction": ["[1 1 0]", null, "[0 1 0]"], "change_in_formation_energy_meV": [103, 0, -228], "mean_distance_from_H_to_its_2_nearest_Al_Å": [1.645, 1.641, 1.638], "mean_distance_from_Mg_to_its_6_nearest_O_Å": [2.018, 2.021, 2.028]}, "(+2/0)_above_the_valence_band_eV": [0.385, 0.418, 0.397], "(0/-2)_above_the_valence_band_eV": [6.062, 6.028, 5.961]}}, "run_times": ["HSE06 relaxation and search for lower states of the perfect supercell, in the DFT code (190 atoms): 35 s on one H200.", "HSE06 relaxation and search for lower states, in the DFT code, 3 runs (191 atoms): 31 to 33 s each on one H100.", "HSE06 relaxations and searches for lower states under strain of the perfect supercell, in the DFT code (190 atoms): 43 s on one H100.", "HSE06 relaxations and searches for lower states under strain of the perfect supercell, in the DFT code, 4 runs (190 atoms): 38 to 74 s each on one H200.", "HSE06 relaxations and searches for lower states under strain, in the DFT code, 3 runs (191 atoms): 163 to 176 s each on one H100.", "DD-r²SCAN relaxation and search for lower states of the perfect supercell, in the DFT code (190 atoms): 36 s on one H200.", "DD-r²SCAN relaxation and search for lower states, in the DFT code, 3 runs (191 atoms): 34 to 49 s each on one H100.", "r²SCAN relaxation and search for lower states of the perfect supercell, in the DFT code (190 atoms): 118 s on 8 vCPUs (AMD EPYC).", "r²SCAN relaxation and search for lower states, in the DFT code, 3 runs (191 atoms): 179 to 298 s each on 8 vCPUs (AMD EPYC, Intel Xeon)."]}